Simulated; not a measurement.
{"formula": "Ba3Gd2MoO9", "space_group": "C2/c", "property": "Bader charges", "method": {"name": "r²SCAN, with Bader's analysis of the density", "program": "our DFT code", "known_error": "In our tests on over 100 crystals, our DFT code's and VASP's mean charges of an element differed by 0.01 e in the median, and by about 0.3 e at most, in perchlorates, where our DFT code's match a calculation with all the electrons."}, "notes": ["Sites are numbered by element in the order of the structure's list, and are given only where an element's atoms differ by 0.05 e or more.", "A Bader charge is not an oxidation state: in a salt it's usually smaller, and in an alloy it also counts how the atoms share the space.", "Our own script averages the atoms' charges, and gives any maximum of the density on a bond between two like atoms of a non-metal or metalloid to those atoms.", "The remaining notes are on the crystal's structure and ground state.", "The gap in r²SCAN is typically 20 to 30% too narrow, by our tests.", "r²SCAN can choose the wrong magnetic order, or give one to a crystal that really has none."], "caution": "The crystal's structure or ground state is in some doubt; see the notes after the results.", "values": {"mean_charges_e": {"Ba": 1.58, "Gd": 2.09, "Mo": 2.87, "O": -1.31}, "charges_of_unlike_sites_e": {"O1": -1.41, "O2": -1.26, "O3": -1.26, "O4": -1.28, "O5": -1.4}, "mean_basin_volumes_Å3": {"Ba": 23.5, "Gd": 14.2, "Mo": 8.4, "O": 14.3}}, "structure": {"cell": {"a": 10.578, "b": 6.004, "c": 14.899, "beta": 90.75}, "sites": [["Ba", "4e", 0, 0.0054, 0.25], ["Ba", "8f", 0.1652, 0.5, 0.4158], ["Gd", "8f", 0.1685, 0.4964, 0.6669], ["Mo", "4a", 0, 0, 0], ["O", "4e", 0, 0.4871, 0.25], ["O", "8f", 0.0634, 0.2634, 0.5591], ["O", "8f", 0.0913, 0.1883, 0.0838], ["O", "8f", 0.1467, -0.0012, 0.9234], ["O", "8f", 0.2274, 0.1816, 0.729]], "relaxed_in": "r²SCAN", "starting_structure": "a guess, made by putting other elements into another crystal's structure, and relaxing or resizing it with learned potentials"}, "ground_state": {"method": "r²SCAN", "program": "our DFT code", "energy_above_hull_meV_per_atom": 1, "magnetic_order": "antiferromagnetic", "kind_of_order_is_decided_in_this_method": false}, "notes_on_the_results": {"notes": ["The remaining notes are on the crystal's structure and ground state.", "The magnetic order is undecided, since the lowest states are too close to rank with confidence.", "The gap depends on the order: in r²SCAN and on the same k-points, another state, with a net moment of 7.0 μB per formula unit, has a gap that is 0.17 eV narrower."]}, "run_times": {"this_property": ["Our DFT code, r²SCAN single point with Bader charges (30 atoms, 72 k-points, spin-polarised): 4.2 min on 16 vCPUs (Intel Xeon)."]}}